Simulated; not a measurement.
{"material": "Fm-3m Pd(100) on Fm-3m MgO(100)", "family": "metals on semiconductors and insulators", "design": {"substrate": "MgO", "film": "Pd", "fit": 1}, "method": "One abrupt interface between two stoichiometric slabs in vacuum, at 0 K, with the film strained to the substrate. Each crystal was relaxed beforehand in r²SCAN+rVV10 in VASP. The learned potential PET-MAD ranked its faces and endings, and with D3 chose the arrangement, and but for a ferromagnet set the film's thinning and inner displacements and each slab's far face, which DFT holds as they are. r²SCAN+rVV10 in our DFT code (PAW, 480 eV, dipole correction) relaxed up to 6 Å on each side of the interface, and the same atoms of each slab alone, for up to three pairs of endings. The values are those of the pair with the highest work of separation less what its two cuts cost in the potential. Band edges are those of the unstrained bulk crystals in HSE06, plus any spin–orbit shift from r²SCAN in VASP, lined up by the atoms' potentials in each slab's middle, and followed to the interface along any field there.", "check_against_measurements": {"summary": "The barriers were compared with published measurements on 249 pairs, whatever face was measured and with a pair's two barriers related by its measured gap, and were 0.45 eV off for electrons and 0.53 for holes (root mean square), with the largest misses on wide gaps. Their differences between two substrates under one metal beat predicting none, though for electrons only narrowly without the gaps of over 5 eV, but those between two metals on one substrate didn't: they were 0.44 eV off against 0.38, though 70% of those measured at 0.2 eV or more had the right sign. The works were compared with those of 62 pairs, mostly from liquid drops on ceramics or glass and then raised by 28% (the median by which the solid metals' calculated surface energies exceed their liquids' measured surface tensions), and were 0.76 J/m² too high on average, most of all on nitrides, SiC and diamond, and their differences were worse than predicting none (1.04 against 0.54 J/m²). The dipole is unchecked. Where two metals' barriers were calculated to differ by 0.65 eV or more, the measured difference was typically a third of that, so a ranking of metals is the calculation's, and may not hold in real contacts. The 25 electron barriers that were calculated at 0.6 eV or less, with 1.5 eV or more for holes, were 0.5 eV too low on average. About a fifth of the library was added after this comparison: most of its magnets, ordered alloys and semimetals, every crystal of over 24 atoms, and those with Pr, Nd or a noble gas. Eleven electron barriers with those metals, seven of them Cr's, were then 0.77 eV off, or 0.43 without Cr on BN, which was 2.2 eV too low. Three more were stopped unfinished.", "properties": {"electron barrier": {"bar": "missed, with an error in a change of substrate of 0.63 eV, against a bar of 0.40 and 1.31 for predicting no change", "least_change_taken_as_resolved": "0.65 eV"}, "hole barrier": {"bar": "missed, with an error in a change of substrate of 0.80 eV, against a bar of 0.40 and 1.71 for predicting no change", "least_change_taken_as_resolved": "0.8 eV"}}, "failed": {"a barrier's change between two metals on one substrate": "an error of 0.44 eV, against a bar of 0.40 and 0.38 for predicting no change", "work of separation": "an error in a change of 1.04 J/m², against a bar of 0.45 and 0.54 for predicting no change"}}, "known_limit": "Against measurements of liquid metals on crystals with a gap, this method's works of separation did worse than predicting no change. They are those of ideal, clean faces, and can be many times the measured ones, above all on diamond, SiC and nitrides. Our DFT code often warns that a k-mesh, which is shifted off Γ, lacks the crystal's symmetry. For 107 bulk crystals with that warning, the HSE06 gaps were within 0.1 eV of VASP's. Its effect on the slabs is untested.", "warnings": ["Nothing tests whether the two crystals would react, or whether this interface could be grown. Other faces, endings or oxygen contents can give very different values."], "substrate": {"formula": "MgO", "space_group": "Fm-3m", "lattice_lengths_A": [4.185, 4.185, 4.185], "face": "(100)", "cells_in_the_ending": 1, "outer_planes_before_relaxing": "MgO, MgO at 2.1 Å", "hse06_gap_eV": 6.69, "spin_orbit_coupling_included": false, "bare_ionisation_energy_eV": 6.3, "bare_electron_affinity_eV": -0.39}, "film": {"formula": "Pd", "space_group": "Fm-3m", "lattice_lengths_A": [3.897, 3.897, 3.897], "face": "(100)", "cells_in_the_ending": 1, "outer_planes_before_relaxing": "Pd, Pd at 1.9 Å", "bare_work_function_eV": 5.14}, "fit": "9 cells of Pd(100) on 8 of MgO(100), with [01-1] along [001], in 70.0 Å² and 198 atoms; the film is strained by +1.2% and +1.2% in the plane and −1.9% along its normal", "values": {"electron_barrier_eV": 3.92, "hole_barrier_eV": 2.78, "work_of_separation_J_per_m2": 1.09, "shortest_distance_across_A": 2.29, "interface_dipole_eV": 1.62}, "standard_errors": {}, "definitions": {"electron_barrier_eV": "The substrate's conduction edge less the Fermi level.", "hole_barrier_eV": "The Fermi level less the substrate's valence edge.", "work_of_separation_J_per_m2": "The energy to part the interface into two relaxed slabs, with the film still strained.", "shortest_distance_across_A": "The shortest distance between an atom of the substrate and one of the film.", "interface_dipole_eV": "How far joining raises the film's levels against the substrate's, from where a common vacuum level puts them."}, "search": ["the learned potential PET-MAD, with D3's dispersion, relaxed 32 placings, and has a work of separation of 1.33 J/m² for this one", "MgO ends, before relaxing and in one cell of its face, in MgO, MgO at 2.1 Å"], "other_endings": [], "bonding": "shortest distance across 2.29 Å (Pd–O, the film's atom first); contacts within 1.17 times their covalent radii and 0.7 Å of both atoms' shortest: Pd–O 1.4 per nm² at 2.29 Å, Pd–Mg 17.1 per nm² at 2.69–2.90 Å", "structure": {"cell_A": [[5.918, 5.918, 0.0], [-5.918, 5.918, 0.0], [0.0, 0.0, 43.2]], "symbols": "Mg O Mg O Mg O Mg O Mg O Mg O Mg O Mg O Mg O Mg O Mg O Mg O Mg O Mg O Mg O Mg O Mg O Mg O Mg O Mg O Mg O Mg O Mg O Mg O Mg O Mg O Mg O Mg O Mg O Mg O Mg O Mg O Mg O Mg O Mg O Mg O Mg O Mg O Mg O Mg O Mg O Mg O Mg O Mg O Mg O Mg O Mg O Mg O Mg O Mg O Mg O Mg O Mg O Mg O Mg O Mg O Mg O Mg O Mg O Mg O Mg O Mg O Mg O Mg O Mg O Mg O Mg O Mg O Mg O Mg O Mg O Mg O Pd Pd Pd Pd Pd Pd Pd Pd Pd Pd Pd Pd Pd Pd Pd Pd Pd Pd Pd Pd Pd Pd Pd Pd Pd Pd Pd Pd Pd Pd Pd Pd Pd Pd Pd Pd Pd Pd Pd Pd Pd Pd Pd Pd Pd Pd Pd Pd Pd Pd Pd Pd Pd Pd", "substrate_atoms": 144, "positions_from_the_learned_potential_A": [[2.96, 8.88, 7.23], [-1.48, 4.44, 7.22], [-1.48, 4.44, 9.32], [2.96, 8.88, 9.34], [-0.0, 5.92, 11.42], [-1.48, 4.44, 11.43], [-1.48, 4.44, 13.52], [-2.96, 5.92, 13.52], [-2.96, 2.96, 15.61], [-1.48, 4.44, 15.61], [-1.48, 4.44, 17.7], [-0.0, 2.96, 17.7], [2.96, 8.88, 19.81], [-1.48, 4.44, 19.77], [-1.48, 4.44, 21.9], [2.95, 8.87, 21.88], [-2.95, 2.97, 24.02], [-1.47, 4.44, 23.94], [-2.96, 5.92, 7.23], [-1.48, 7.4, 7.22], [-1.48, 7.4, 9.32], [-2.96, 5.92, 9.34], [-0.0, 8.88, 11.42], [-1.48, 7.4, 11.43], [-1.48, 7.4, 13.52], [2.96, 2.96, 13.52], [-2.96, 5.92, 15.61], [-1.48, 7.4, 15.61], [-1.48, 7.4, 17.7], [-0.0, 5.92, 17.7], [-2.96, 5.92, 19.81], [-1.48, 7.4, 19.77], [-1.49, 7.4, 21.9], [-2.95, 5.92, 21.86], [-2.95, 5.92, 24.03], [-1.47, 7.4, 23.96], [5.92, 5.92, 7.23], [1.48, 1.48, 7.22], [1.48, 1.48, 9.32], [5.92, 5.92, 9.34], [2.96, 2.96, 11.42], [1.48, 1.48, 11.43], [1.48, 1.48, 13.52], [0.0, 2.96, 13.52], [0.0, 0.0, 15.61], [1.48, 1.48, 15.61], [1.48, 1.48, 17.7], [-2.96, 5.92, 17.7], [0.0, 0.0, 19.81], [1.48, 1.48, 19.77], [1.48, 1.48, 21.91], [5.92, 5.92, 21.86], [-0.0, 11.83, 24.03], [-4.43, 7.4, 23.93], [-0.0, 2.96, 7.23], [1.48, 4.44, 7.22], [1.48, 4.44, 9.32], [-0.0, 2.96, 9.34], [2.96, 5.92, 11.42], [1.48, 4.44, 11.43], [1.48, 4.44, 13.52], [0.0, 5.92, 13.52], [-0.0, 2.96, 15.61], [1.48, 4.44, 15.61], [1.48, 4.44, 17.7], [2.96, 2.96, 17.7], [0.0, 2.96, 19.81], [1.48, 4.44, 19.77], [1.48, 4.43, 21.9], [0.0, 2.96, 21.86], [-0.0, 2.96, 24.04], [1.48, 4.44, 23.96], [-0.0, 5.92, 7.23], [1.48, 7.4, 7.22], [1.48, 7.4, 9.32], [-0.0, 5.92, 9.34], [2.96, 8.88, 11.42], [1.48, 7.4, 11.43], [1.48, 7.4, 13.52], [0.0, 8.88, 13.52], [-0.0, 5.92, 15.61], [1.48, 7.4, 15.61], [1.48, 7.4, 17.7], [2.96, 5.92, 17.7], [0.0, 5.92, 19.81], [1.48, 7.4, 19.77], [1.48, 7.4, 21.9], [0.01, 5.93, 21.87], [-0.01, 5.91, 24.01], [1.48, 7.4, 24.02], [-0.0, 8.88, 7.23], [1.48, 10.36, 7.22], [1.48, 10.36, 9.32], [-0.0, 8.88, 9.34], [-2.96, 5.92, 11.42], [1.48, 10.36, 11.43], [-4.44, 4.44, 13.52], [-5.92, 5.92, 13.52], [-0.0, 8.88, 15.61], [-4.44, 4.44, 15.61], [-4.44, 4.44, 17.7], [-2.96, 2.96, 17.7], [0.0, 8.88, 19.81], [1.48, 10.35, 19.77], [-4.44, 4.45, 21.9], [0.01, 8.87, 21.88], [-0.01, 8.89, 24.01], [-4.43, 4.44, 23.97], [2.96, 2.96, 7.23], [4.44, 4.44, 7.22], [4.44, 4.44, 9.32], [2.96, 2.96, 9.34], [5.92, 5.92, 11.42], [4.44, 4.44, 11.43], [4.44, 4.44, 13.52], [2.96, 5.92, 13.52], [2.96, 2.96, 15.61], [4.44, 4.44, 15.61], [4.44, 4.44, 17.7], [-0.0, 8.88, 17.7], [-2.96, 8.88, 19.81], [-1.48, 10.36, 19.77], [4.44, 4.44, 21.9], [-2.96, 8.88, 21.86], [-2.95, 8.88, 24.03], [-1.48, 10.36, 23.94], [2.96, 5.92, 7.23], [4.44, 7.4, 7.22], [4.44, 7.4, 9.32], [2.96, 5.92, 9.34], [-0.0, 2.96, 11.42], [4.44, 7.4, 11.43], [-1.48, 1.48, 13.52], [2.96, 8.88, 13.52], [2.96, 5.92, 15.61], [-1.48, 1.48, 15.61], [4.44, 7.4, 17.7], [5.92, 5.92, 17.7], [2.96, 5.92, 19.81], [4.44, 7.4, 19.77], [-1.47, 1.48, 21.91], [2.95, 5.93, 21.88], [2.97, 5.91, 24.02], [4.44, 7.4, 23.97], [-0.51, 3.43, 35.98], [-2.48, 3.43, 34.1], [-0.51, 3.43, 32.21], [-2.48, 3.43, 30.32], [-0.48, 3.4, 28.45], [-2.47, 3.44, 26.62], [1.46, 5.4, 35.98], [-0.51, 5.4, 34.1], [1.46, 5.4, 32.21], [-0.51, 5.4, 30.31], [1.46, 5.42, 28.43], [-0.53, 5.39, 26.61], [3.44, 7.37, 35.98], [1.46, 7.37, 34.1], [3.44, 7.37, 32.21], [1.47, 7.37, 30.34], [3.42, 7.37, 28.43], [1.48, 7.37, 26.35], [-4.45, 7.37, 35.98], [-0.51, 1.45, 34.1], [-4.45, 7.37, 32.21], [-0.5, 1.45, 30.32], [-4.45, 7.37, 28.33], [-0.55, 1.46, 26.46], [-2.48, 9.34, 35.98], [1.46, 3.43, 34.1], [-2.48, 9.34, 32.21], [1.46, 3.42, 30.32], [-2.5, 9.32, 28.45], [1.46, 3.48, 26.46], [-0.51, 11.32, 35.98], [3.44, 5.4, 34.1], [-0.51, 11.32, 32.21], [3.44, 5.4, 30.31], [-0.48, 11.34, 28.45], [3.46, 5.38, 26.61], [-2.48, 5.4, 35.98], [-4.45, 5.4, 34.1], [-2.48, 5.4, 32.21], [-4.45, 5.41, 30.32], [-2.51, 5.43, 28.45], [-4.45, 5.36, 26.45], [-0.51, 7.37, 35.98], [-2.48, 7.37, 34.1], [-0.51, 7.37, 32.21], [-2.49, 7.37, 30.32], [-0.49, 7.37, 28.43], [-2.44, 7.38, 26.47], [1.46, 9.34, 35.98], [-0.51, 9.34, 34.1], [1.46, 9.34, 32.21], [-0.51, 9.34, 30.32], [1.47, 9.32, 28.43], [-0.51, 9.36, 26.61]], "relaxed_positions_A": [[2.96, 8.88, 7.23], [-1.48, 4.44, 7.22], [-1.48, 4.44, 9.32], [2.96, 8.88, 9.34], [-0.0, 5.92, 11.42], [-1.48, 4.44, 11.43], [-1.48, 4.44, 13.52], [-2.96, 5.92, 13.52], [-2.96, 2.96, 15.61], [-1.48, 4.44, 15.61], [-1.48, 4.44, 17.7], [0.0, 2.96, 17.7], [2.96, 8.88, 19.8], [-1.48, 4.44, 19.8], [-1.48, 4.44, 21.9], [2.95, 8.87, 21.92], [-2.95, 2.97, 24.03], [-1.48, 4.44, 23.98], [-2.96, 5.92, 7.23], [-1.48, 7.4, 7.22], [-1.48, 7.4, 9.32], [-2.96, 5.92, 9.34], [-0.0, 8.88, 11.42], [-1.48, 7.4, 11.43], [-1.48, 7.4, 13.52], [2.96, 2.96, 13.52], [-2.96, 5.92, 15.61], [-1.48, 7.4, 15.61], [-1.48, 7.4, 17.7], [0.0, 5.92, 17.7], [-2.96, 5.92, 19.8], [-1.48, 7.4, 19.8], [-1.49, 7.4, 21.9], [-2.95, 5.91, 21.89], [-2.96, 5.92, 24.01], [-1.49, 7.4, 24.02], [5.92, 5.92, 7.23], [1.48, 1.48, 7.22], [1.48, 1.48, 9.32], [5.92, 5.92, 9.34], [2.96, 2.96, 11.42], [1.48, 1.48, 11.43], [1.48, 1.48, 13.52], [0.0, 2.96, 13.52], [0.0, 0.0, 15.61], [1.48, 1.48, 15.61], [1.48, 1.48, 17.7], [-2.96, 5.92, 17.7], [-0.0, -0.0, 19.8], [1.48, 1.48, 19.8], [1.48, 1.48, 21.9], [5.91, 5.91, 21.89], [-0.0, 11.84, 24.01], [-4.44, 7.4, 23.94], [-0.0, 2.96, 7.23], [1.48, 4.44, 7.22], [1.48, 4.44, 9.32], [-0.0, 2.96, 9.34], [2.96, 5.92, 11.42], [1.48, 4.44, 11.43], [1.48, 4.44, 13.52], [0.0, 5.92, 13.52], [0.0, 2.96, 15.61], [1.48, 4.44, 15.61], [1.48, 4.44, 17.7], [2.96, 2.96, 17.7], [-0.0, 2.96, 19.8], [1.48, 4.44, 19.8], [1.48, 4.43, 21.9], [-0.01, 2.96, 21.89], [0.0, 2.96, 24.02], [1.48, 4.43, 24.02], [-0.0, 5.92, 7.23], [1.48, 7.4, 7.22], [1.48, 7.4, 9.32], [-0.0, 5.92, 9.34], [2.96, 8.88, 11.42], [1.48, 7.4, 11.43], [1.48, 7.4, 13.52], [0.0, 8.88, 13.52], [0.0, 5.92, 15.61], [1.48, 7.4, 15.61], [1.48, 7.4, 17.7], [2.96, 5.92, 17.7], [0.0, 5.92, 19.8], [1.48, 7.4, 19.8], [1.48, 7.4, 21.9], [0.01, 5.93, 21.91], [-0.01, 5.91, 24.02], [1.48, 7.4, 24.07], [-0.0, 8.88, 7.23], [1.48, 10.36, 7.22], [1.48, 10.36, 9.32], [-0.0, 8.88, 9.34], [-2.96, 5.92, 11.42], [1.48, 10.36, 11.43], [-4.44, 4.44, 13.52], [-5.92, 5.92, 13.52], [0.0, 8.88, 15.61], [-4.44, 4.44, 15.61], [-4.44, 4.44, 17.7], [-2.96, 2.96, 17.7], [0.0, 8.88, 19.8], [1.48, 10.35, 19.8], [-4.44, 4.44, 21.9], [0.01, 8.87, 21.92], [-0.01, 8.89, 24.02], [-4.44, 4.45, 24.03], [2.96, 2.96, 7.23], [4.44, 4.44, 7.22], [4.44, 4.44, 9.32], [2.96, 2.96, 9.34], [5.92, 5.92, 11.42], [4.44, 4.44, 11.43], [4.44, 4.44, 13.52], [2.96, 5.92, 13.52], [2.96, 2.96, 15.61], [4.44, 4.44, 15.61], [4.44, 4.44, 17.7], [0.0, 8.88, 17.7], [-2.96, 8.88, 19.8], [-1.48, 10.36, 19.8], [4.44, 4.44, 21.9], [-2.95, 8.88, 21.89], [-2.96, 8.88, 24.01], [-1.48, 10.36, 23.98], [2.96, 5.92, 7.23], [4.44, 7.4, 7.22], [4.44, 7.4, 9.32], [2.96, 5.92, 9.34], [-0.0, 2.96, 11.42], [4.44, 7.4, 11.43], [-1.48, 1.48, 13.52], [2.96, 8.88, 13.52], [2.96, 5.92, 15.61], [-1.48, 1.48, 15.61], [4.44, 7.4, 17.7], [5.92, 5.92, 17.7], [2.96, 5.92, 19.8], [4.44, 7.4, 19.8], [-1.47, 1.48, 21.9], [2.95, 5.93, 21.92], [2.97, 5.91, 24.03], [4.45, 7.4, 24.02], [-0.51, 3.43, 35.99], [-2.48, 3.43, 34.11], [-0.51, 3.43, 32.22], [-2.48, 3.43, 30.32], [-0.47, 3.39, 28.46], [-2.47, 3.44, 26.63], [1.46, 5.4, 35.99], [-0.51, 5.4, 34.11], [1.46, 5.4, 32.22], [-0.51, 5.4, 30.32], [1.46, 5.42, 28.44], [-0.53, 5.39, 26.62], [3.43, 7.37, 35.99], [1.46, 7.37, 34.11], [3.44, 7.37, 32.22], [1.46, 7.37, 30.36], [3.41, 7.37, 28.44], [1.47, 7.37, 26.36], [-4.46, 7.37, 35.99], [-0.51, 1.45, 34.11], [-4.46, 7.37, 32.22], [-0.5, 1.45, 30.33], [-4.46, 7.37, 28.32], [-0.57, 1.46, 26.43], [-2.48, 9.34, 35.99], [1.46, 3.43, 34.11], [-2.48, 9.34, 32.22], [1.46, 3.42, 30.33], [-2.52, 9.31, 28.46], [1.46, 3.48, 26.44], [-0.51, 11.32, 35.99], [3.44, 5.4, 34.11], [-0.51, 11.32, 32.22], [3.44, 5.4, 30.32], [-0.47, 11.36, 28.45], [3.45, 5.39, 26.63], [-2.48, 5.4, 35.99], [-4.46, 5.4, 34.11], [-2.48, 5.4, 32.22], [-4.46, 5.41, 30.33], [-2.52, 5.44, 28.46], [-4.45, 5.34, 26.43], [-0.51, 7.37, 35.99], [-2.48, 7.37, 34.11], [-0.51, 7.37, 32.22], [-2.49, 7.37, 30.33], [-0.49, 7.37, 28.44], [-2.43, 7.37, 26.44], [1.46, 9.34, 35.99], [-0.51, 9.34, 34.11], [1.46, 9.34, 32.22], [-0.51, 9.35, 30.32], [1.46, 9.32, 28.44], [-0.52, 9.36, 26.63]], "largest_force_eV_per_A": 0.023}, "run_times": ["structure search with the learned potential PET-MAD and D3 (198 atoms): 191 s on 16 vCPUs (AMD EPYC).", "r²SCAN+rVV10 potentials and edges of a bulk crystal in our DFT code (2 atoms): 6 s on 16 vCPUs (Intel Xeon).", "HSE06 band edges of a bulk crystal in our DFT code (2 atoms): 4 s on 16 vCPUs (AMD EPYC).", "r²SCAN+rVV10 relaxation of a slab in our DFT code, 3 runs (54 to 198 atoms): 40 to 979 s each on 16 vCPUs (AMD EPYC).", "r²SCAN+rVV10 single point of a slab in our DFT code, 3 runs (54 to 198 atoms): 48 to 895 s each on 16 vCPUs (AMD EPYC, Intel Xeon)."]}